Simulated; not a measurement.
{"formula": "Cs2AgLuBr6", "space_group": "Fm-3m", "property": "orbital make-up of the electronic states", "method": {"name": "r²SCAN+rVV10, with Löwdin's projections of the states", "program": "our DFT code", "known_error": "In our tests on 61 crystals, our DFT code and VASP agreed within 0.05 eV on a centre and 1 point on a share nine times in ten, but another choice of orbitals often changes a share by 10 to 60% of itself, and typically moves a centre by 0.1 eV, or by 0.3 for an early metal's d and 0.7 for a metal's p."}, "notes": ["Our DFT code projects the states on free atoms' orbitals, made orthogonal by Löwdin's method, and our own script averages over energy, so counts and shares are approximate.", "A shell's centre is the mean energy of the middle 80% of its filled states, over all its element's atoms, and its marks are the means around their 10% and 90% points. Its count includes its share of the bonds, so a formally empty shell has one too.", "Energies are from the valence-band top, and states are counted down to −12 eV, or −17 for Cs 5p, Lu 5d and Br 4p. A shell may have gaps between its marks, so its centre is a mean and needn't be a level. Weight in a distant band can pull a mark far out, and the centre too.", "The shares of the highest filled and the lowest empty state are means over any states that are degenerate with them. Those within 0.3 eV can differ, since a flatter band nearby can outweigh that state.", "The empty d shell of Cs isn't projected on, so the other atoms' shares take in part of that weight.", "The d shell of Lu is wide enough to take in part of the neighbours' states, so its weight in the filled states can be too high.", "r²SCAN puts Lu's filled 4f levels too high, so their centre is too shallow.", "These states are calculated without spin–orbit coupling, which would split Br 4p, Cs 5p and Lu 4f.", "The remaining notes are on the crystal's structure and ground state.", "r²SCAN+rVV10 puts Cu's and Ag's filled d levels too high, so such a compound's gap is typically 1 to 2 eV too narrow, and can close."], "caution": "Some of these results are doubtful; see the notes after them.", "structure": {"cell": {"a": 11.064}, "sites": [["Cs", "8c", 0.25, 0.25, 0.25], ["Ag", "4a", 0, 0, 0], ["Lu", "4b", 0.5, 0.5, 0.5], ["Br", "24e", 0.2542, 0, 0]], "relaxed_in": "r²SCAN+rVV10", "starting_structure": "a guess, made by putting other elements into another crystal's structure, and relaxing or resizing it with learned potentials"}, "values": {"filled_shells": {"Cs 5p": {"electrons_per_atom": 6.0, "centre_eV": -7.09, "lower_mark_eV": -7.1, "upper_mark_eV": -7.0}, "Ag 4d": {"electrons_per_atom": 9.9, "centre_eV": -1.93, "lower_mark_eV": -3.3, "upper_mark_eV": -0.4}, "Lu 5d": {"electrons_per_atom": 1.9, "centre_eV": null, "lower_mark_eV": null, "upper_mark_eV": -1.2}, "Lu 4f": {"electrons_per_atom": 14.0, "centre_eV": -3.86, "lower_mark_eV": -3.9, "upper_mark_eV": -3.8}, "Br 4p": {"electrons_per_atom": 5.5, "centre_eV": -1.81, "lower_mark_eV": -3.4, "upper_mark_eV": -0.7}}, "shares_within_0.3_eV_of_the_valence_band_top_percent": {"Br 4p": 57, "Ag 4d": 38, "Lu 5d": 2, "Lu 4f": 1, "the rest": 3}, "shares_within_0.3_eV_of_the_conduction_band_bottom_percent": {"Br 4p": 4, "the rest": 96}, "shares_of_the_highest_filled_state_percent": {"Br 4p": 62, "Ag 4d": 36, "Lu 4f": 1, "the rest": 2}, "shares_of_the_lowest_empty_state_percent": {"Br 4p": 1, "the rest": 99}}, "ground_state": {"method": "r²SCAN+rVV10", "program": "our DFT code", "energy_above_hull_meV_per_atom": 0, "magnetic_order": "none"}, "notes_on_the_results": {"notes": ["Part of Lu 5d lies far down, among the s bands, which pull its lower mark down to −14.0 eV, and can pull its centre too, which comes out at −3.98 eV, so neither is given as a value.", "The highest energy at which Cs 5p holds most of the states is −7.02 eV, and the next band begins 2.55 eV above that.", "The rest of the states lies in shells that aren't named, such as most elements' outer s, or in no orbital, as between the atoms. At the conduction-band bottom it is so large that the named shells are a poor description. Most metals' empty p shells aren't projected on, so their neighbours' counts and shares take in part of that weight."]}, "run_times": {"this_property": ["Our DFT code, r²SCAN+rVV10 single point with density of states (10 atoms, 4×4×4 k-mesh, 9×9×9 k-mesh for the density of states): 14 s on 16 vCPUs (Intel Xeon)."]}}